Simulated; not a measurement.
{"series": "Ordered monolayers: R = ethyl; bare RuAl(110); 3.99 molecules per nm²", "what_changes": "the head", "about": "These values are gathered from the members' own records, and the series may have further members that aren't given here. A pair of members is compared in the methods that have both. The methods disagree on it if two put it in opposite orders, each by more than any stated margin, and it's otherwise too close to tell if one is within that margin. Signs are counted likewise. A percentage is null where the mean size is within the margin. Agreement between methods doesn't show that they're right.", "quantities": [{"quantity": "the energy of the equation, per molecule, in eV", "methods_and_checks": ["Plane-wave PAW DFT in VASP 6.6.1, at 0 K with no vibrations. rev-vdW-DF2 relaxed the structures, and r²SCAN+rVV10, optB88-vdW and BEEF-vdW are single points on those. These calculations missed our marks against measured monolayers, as their changes of work function are off by 69 to 87%, mostly too negative, and their energies are unchecked. A second, harder search of 55 random layers found a packing over 0.1 eV lower for 3 of them, by up to 0.3 eV (16%). It moved their changes of work function, which depend strongly on the packing, by about 0.14 eV (12%) on average, and by up to 1.6 eV."], "members": [{"member": "R–COOH → RCOO* + ½ H₂", "rev-vdW-DF2": -1.43, "r²SCAN+rVV10": -1.48, "optB88-vdW": -1.55, "BEEF-vdW": -1.14}, {"member": "R–PO(OH)₂ → RPO₃H* + ½ H₂", "rev-vdW-DF2": -2.09, "r²SCAN+rVV10": -2.2, "optB88-vdW": -2.28, "BEEF-vdW": -1.57}, {"member": "R–SH → RS* + ½ H₂", "rev-vdW-DF2": -2.26, "r²SCAN+rVV10": -2.39, "optB88-vdW": -2.23, "BEEF-vdW": -1.86}], "agreement": {"margin": 0.1, "all methods": {"on_each_member's_sign": {"agree": 3, "disagree": 0}, "on_each_pair's_order": {"agree": 2, "disagree": 0, "too_close_to_tell": 1}}, "r²SCAN+rVV10 against rev-vdW-DF2": {"on_each_member's_sign": {"agree": 3, "disagree": 0}, "on_each_pair's_order": {"agree": 3, "disagree": 0}, "mean_difference": -0.0967, "mean_absolute_difference_as_percent_of_the_mean_size": 5.0, "mean_absolute_difference_in_changes_between_members_as_percent_of_their_mean_size": 9.6}, "optB88-vdW against rev-vdW-DF2": {"on_each_member's_sign": {"agree": 3, "disagree": 0}, "on_each_pair's_order": {"agree": 2, "disagree": 0, "too_close_to_tell": 1}, "mean_difference": -0.0933, "mean_absolute_difference_as_percent_of_the_mean_size": 5.9, "mean_absolute_difference_in_changes_between_members_as_percent_of_their_mean_size": 26.5}, "BEEF-vdW against rev-vdW-DF2": {"on_each_member's_sign": {"agree": 3, "disagree": 0}, "on_each_pair's_order": {"agree": 3, "disagree": 0}, "mean_difference": 0.403, "mean_absolute_difference_as_percent_of_the_mean_size": 20.9, "mean_absolute_difference_in_changes_between_members_as_percent_of_their_mean_size": 27.7}}}, {"quantity": "the change of work function, in eV", "methods_and_checks": ["Plane-wave PAW DFT in VASP 6.6.1, at 0 K with no vibrations. rev-vdW-DF2 relaxed the structures, and r²SCAN+rVV10, optB88-vdW and BEEF-vdW are single points on those. These calculations missed our marks against measured monolayers, as their changes of work function are off by 69 to 87%, mostly too negative, and their energies are unchecked. A second, harder search of 55 random layers found a packing over 0.1 eV lower for 3 of them, by up to 0.3 eV (16%). It moved their changes of work function, which depend strongly on the packing, by about 0.14 eV (12%) on average, and by up to 1.6 eV."], "members": [{"member": "R–COOH → RCOO* + ½ H₂", "rev-vdW-DF2": -1.2, "r²SCAN+rVV10": -1.18, "optB88-vdW": -1.14, "BEEF-vdW": -1.02}, {"member": "R–PO(OH)₂ → RPO₃H* + ½ H₂", "rev-vdW-DF2": -1.18, "r²SCAN+rVV10": -1.18, "optB88-vdW": -1.16, "BEEF-vdW": -1.06}, {"member": "R–SH → RS* + ½ H₂", "rev-vdW-DF2": -1.26, "r²SCAN+rVV10": -1.28, "optB88-vdW": -1.22, "BEEF-vdW": -1.12}], "agreement": {"margin": 0.3, "all methods": {"on_each_member's_sign": {"agree": 3, "disagree": 0}, "on_each_pair's_order": {"agree": 0, "disagree": 0, "too_close_to_tell": 3}}, "r²SCAN+rVV10 against rev-vdW-DF2": {"on_each_member's_sign": {"agree": 3, "disagree": 0}, "on_each_pair's_order": {"agree": 0, "disagree": 0, "too_close_to_tell": 3}, "mean_difference": 0.0, "mean_absolute_difference_as_percent_of_the_mean_size": 1.1, "mean_absolute_difference_in_changes_between_members_as_percent_of_their_mean_size": null}, "optB88-vdW against rev-vdW-DF2": {"on_each_member's_sign": {"agree": 3, "disagree": 0}, "on_each_pair's_order": {"agree": 0, "disagree": 0, "too_close_to_tell": 3}, "mean_difference": 0.04, "mean_absolute_difference_as_percent_of_the_mean_size": 3.3, "mean_absolute_difference_in_changes_between_members_as_percent_of_their_mean_size": null}, "BEEF-vdW against rev-vdW-DF2": {"on_each_member's_sign": {"agree": 3, "disagree": 0}, "on_each_pair's_order": {"agree": 0, "disagree": 0, "too_close_to_tell": 3}, "mean_difference": 0.147, "mean_absolute_difference_as_percent_of_the_mean_size": 12.1, "mean_absolute_difference_in_changes_between_members_as_percent_of_their_mean_size": null}}}]}